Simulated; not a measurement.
{"series": "The (111) films of Au (fcc), with O on the upper face", "what_changes": "the thickness", "about": "These values are gathered from the members' own records, and the series may have further members that aren't given here. A pair of members is compared in the methods that have both. The methods disagree on it if two put it in opposite orders, each by more than any stated margin, and it's otherwise too close to tell if one is within that margin. Signs are counted likewise. A percentage is null where the mean size is within the margin. Agreement between methods doesn't show that they're right.", "quantities": [{"quantity": "the ballistic conductance per area along [10-1], in 1/(fΩ m²)", "methods_and_checks": ["Plane-wave DFT in VASP, for perfect, free-standing cuts through the crystal, relaxed in r²SCAN, and scaled to each other method's lattice. The cover has one atom in every 2 repeats of the bare film, or 6.8 per nm². It's perfectly ordered, so it changes the bands but scatters nothing. Its atoms lie 2.9 Å apart, in rows that are 5.1 Å apart and run at 60° to [10-1] and 30° to [1-21]. PBEsol+SOC has spin–orbit coupling. Sizes are nominal. The ballistic conductance counts the open channels at 300 K, and isn't a resistivity. It hasn't been checked against measurements."], "members": [{"member": "0.71 nm, of Au6O", "note": "An atom moved by 0.7 Å from the bare film, so this has partly rebuilt itself, and may no longer have the named faces or the crystal's packing. In r²SCAN the cover is unstable to its molecules at this coverage.", "r²SCAN": 0.491, "PBEsol": 0.512, "RPBE": 0.477, "PBEsol+SOC": 0.493}, {"member": "1.19 nm, of Au10O", "note": "An atom moved by 0.7 Å from the bare film, so this has partly rebuilt itself, and may no longer have the named faces or the crystal's packing. In r²SCAN the cover is unstable to its molecules at this coverage.", "r²SCAN": 0.58, "PBEsol": 0.597, "RPBE": 0.561, "PBEsol+SOC": 0.573}], "agreement": {"margin": 0.03, "all methods": {"on_each_member's_sign": {"agree": 2, "disagree": 0}, "on_each_pair's_order": {"agree": 1, "disagree": 0}}, "PBEsol against r²SCAN": {"on_each_member's_sign": {"agree": 2, "disagree": 0}, "on_each_pair's_order": {"agree": 1, "disagree": 0}, "mean_difference": 0.019, "mean_absolute_difference_as_percent_of_the_mean_size": 3.5, "mean_absolute_difference_in_changes_between_members_as_percent_of_their_mean_size": 4.5}, "RPBE against r²SCAN": {"on_each_member's_sign": {"agree": 2, "disagree": 0}, "on_each_pair's_order": {"agree": 1, "disagree": 0}, "mean_difference": -0.0165, "mean_absolute_difference_as_percent_of_the_mean_size": 3.1, "mean_absolute_difference_in_changes_between_members_as_percent_of_their_mean_size": 5.6}, "PBEsol+SOC against r²SCAN": {"on_each_member's_sign": {"agree": 2, "disagree": 0}, "on_each_pair's_order": {"agree": 1, "disagree": 0}, "mean_difference": -0.0025, "mean_absolute_difference_as_percent_of_the_mean_size": 0.8, "mean_absolute_difference_in_changes_between_members_as_percent_of_their_mean_size": 10.1}}}, {"quantity": "the ballistic conductance per area along [1-21], in 1/(fΩ m²)", "methods_and_checks": ["Plane-wave DFT in VASP, for perfect, free-standing cuts through the crystal, relaxed in r²SCAN, and scaled to each other method's lattice. The cover has one atom in every 2 repeats of the bare film, or 6.8 per nm². It's perfectly ordered, so it changes the bands but scatters nothing. Its atoms lie 2.9 Å apart, in rows that are 5.1 Å apart and run at 60° to [10-1] and 30° to [1-21]. PBEsol+SOC has spin–orbit coupling. Sizes are nominal. The ballistic conductance counts the open channels at 300 K, and isn't a resistivity. It hasn't been checked against measurements."], "members": [{"member": "0.71 nm, of Au6O", "note": "An atom moved by 0.7 Å from the bare film, so this has partly rebuilt itself, and may no longer have the named faces or the crystal's packing. In r²SCAN the cover is unstable to its molecules at this coverage.", "r²SCAN": 0.536, "PBEsol": 0.55, "RPBE": 0.519, "PBEsol+SOC": 0.549}, {"member": "1.19 nm, of Au10O", "note": "An atom moved by 0.7 Å from the bare film, so this has partly rebuilt itself, and may no longer have the named faces or the crystal's packing. In r²SCAN the cover is unstable to its molecules at this coverage.", "r²SCAN": 0.621, "PBEsol": 0.64, "RPBE": 0.597, "PBEsol+SOC": 0.634}], "agreement": {"margin": 0.03, "all methods": {"on_each_member's_sign": {"agree": 2, "disagree": 0}, "on_each_pair's_order": {"agree": 1, "disagree": 0}}, "PBEsol against r²SCAN": {"on_each_member's_sign": {"agree": 2, "disagree": 0}, "on_each_pair's_order": {"agree": 1, "disagree": 0}, "mean_difference": 0.0165, "mean_absolute_difference_as_percent_of_the_mean_size": 2.9, "mean_absolute_difference_in_changes_between_members_as_percent_of_their_mean_size": 5.9}, "RPBE against r²SCAN": {"on_each_member's_sign": {"agree": 2, "disagree": 0}, "on_each_pair's_order": {"agree": 1, "disagree": 0}, "mean_difference": -0.0205, "mean_absolute_difference_as_percent_of_the_mean_size": 3.5, "mean_absolute_difference_in_changes_between_members_as_percent_of_their_mean_size": 8.2}, "PBEsol+SOC against r²SCAN": {"on_each_member's_sign": {"agree": 2, "disagree": 0}, "on_each_pair's_order": {"agree": 1, "disagree": 0}, "mean_difference": 0.013, "mean_absolute_difference_as_percent_of_the_mean_size": 2.2, "mean_absolute_difference_in_changes_between_members_as_percent_of_their_mean_size": 0.0}}}, {"quantity": "the adsorption energy over half a molecule, in eV", "methods_and_checks": ["Plane-wave DFT in VASP, for perfect, free-standing cuts through the crystal, relaxed in r²SCAN, and scaled to each other method's lattice. The cover has one atom in every 2 repeats of the bare film, or 6.8 per nm². It's perfectly ordered, so it changes the bands but scatters nothing. Its atoms lie 2.9 Å apart, in rows that are 5.1 Å apart and run at 60° to [10-1] and 30° to [1-21]. PBEsol+SOC has spin–orbit coupling. Sizes are nominal. The ballistic conductance counts the open channels at 300 K, and isn't a resistivity. It hasn't been checked against measurements."], "members": [{"member": "0.71 nm, of Au6O", "note": "An atom moved by 0.7 Å from the bare film, so this has partly rebuilt itself, and may no longer have the named faces or the crystal's packing. In r²SCAN the cover is unstable to its molecules at this coverage.", "r²SCAN": 0.16, "PBEsol": 0.14, "RPBE": 0.4}, {"member": "1.19 nm, of Au10O", "note": "An atom moved by 0.7 Å from the bare film, so this has partly rebuilt itself, and may no longer have the named faces or the crystal's packing. In r²SCAN the cover is unstable to its molecules at this coverage.", "r²SCAN": 0.21, "PBEsol": 0.17, "RPBE": 0.45}], "agreement": {"margin": 0.03, "all methods": {"on_each_member's_sign": {"agree": 2, "disagree": 0}, "on_each_pair's_order": {"agree": 0, "disagree": 0, "too_close_to_tell": 1}}, "PBEsol against r²SCAN": {"on_each_member's_sign": {"agree": 2, "disagree": 0}, "on_each_pair's_order": {"agree": 0, "disagree": 0, "too_close_to_tell": 1}, "mean_difference": -0.03, "mean_absolute_difference_as_percent_of_the_mean_size": 16.2, "mean_absolute_difference_in_changes_between_members_as_percent_of_their_mean_size": 40.0}, "RPBE against r²SCAN": {"on_each_member's_sign": {"agree": 2, "disagree": 0}, "on_each_pair's_order": {"agree": 1, "disagree": 0}, "mean_difference": 0.24, "mean_absolute_difference_as_percent_of_the_mean_size": 129.7, "mean_absolute_difference_in_changes_between_members_as_percent_of_their_mean_size": 0.0}}}]}